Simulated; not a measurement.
{"material": "R-3m LiCoO₂(10-14) on F-43m AlSb(110)", "family": "junctions of semiconductors and insulators", "design": {"substrate": "AlSb", "film": "LiCoO2", "fit": 1}, "method": "One abrupt interface between two stoichiometric slabs in vacuum, at 0 K, with the film strained to the substrate. Indices are on the axes of each space group's standard setting. Each crystal was relaxed beforehand in r²SCAN+rVV10 in VASP. The learned potential PET-MAD ranked its faces and endings, and with D3 chose the arrangement, and but for magnetic metals and some other magnets set the film's thinning and inner displacements and each slab's far face, which DFT holds as they are. r²SCAN+rVV10 in our DFT code (PAW, 480 eV, dipole correction) relaxed up to 6 Å on each side of the interface, and the same atoms of each slab alone, for up to three pairs of endings. The values are those of the pair with the highest work of separation less the cost of its two cuts, which is the potential's less what the bare slabs gain in DFT. Band edges are those of the unstrained bulk crystals in HSE06, plus any spin–orbit shift from r²SCAN in VASP, lined up by the atoms' potentials in each slab's middle, and followed to the interface along any field there.", "check_against_measurements": {"summary": "The valence offsets were compared with published measurements on 103 pairs, whatever face was measured, and the conduction offsets on 40, many of them derived from measured gaps. They were 0.91 and 0.93 eV off (root mean square). Half of the valence offsets were within 0.38 eV, but 19 missed by over 1 eV, and the worst by 3.9 eV. Sorted afterwards, those with a face that is said to be made neutral by a partly filled plane, or with a warning of a field, did no better than predicting no change, and those with a gap of over 6 eV were about 1.2 eV off. The work and the dipole are unchecked. About a fifth of the library was added after this comparison: most of its magnets, ordered alloys and semimetals, every crystal of over 24 atoms, and those with Pr, Nd or a noble gas.", "properties": {"valence offset": {"bar": "missed, with a mean error in a change of 0.92 eV, against a bar of 0.35 and 1.76 for predicting no change", "least_change_taken_as_resolved": "0.95 eV"}, "conduction offset": {"bar": "missed, with a mean error in a change of 0.70 eV, against a bar of 0.35 and 1.42 for predicting no change", "least_change_taken_as_resolved": "0.95 eV"}}}, "known_limit": "Our DFT code often warns that a k-mesh, which is shifted off Γ, lacks the crystal's symmetry. For 107 bulk crystals with that warning, the HSE06 gaps were within 0.1 eV of VASP's. Its effect on the slabs is untested.", "warnings": ["LiCoO₂ is taken to have no magnetic order, and so has no spin here, whether or not r²SCAN would give it a moment.", "Nothing tests how far the two crystals would react in time, or whether this interface could be grown. Other faces, endings or oxygen contents can give very different values."], "caution": "Some of these results are doubtful; see the notes after them.", "substrate": {"formula": "AlSb", "space_group": "F-43m", "lattice_lengths_A": [6.165, 6.165, 6.165], "face": "(110)", "cells_in_the_ending": 1, "outer_planes_before_relaxing": "AlSb, AlSb at 2.2 Å", "on_the_relaxed_bare_face": "each element's outermost atom lies at a depth of 0.0 Å for Sb and 0.8 Å for Al", "hse06_gap_eV": 1.55, "r2scan_rvv10_gap_without_spin_orbit_coupling_eV": 1.45, "spin_orbit_coupling_included": true, "bare_ionisation_energy_eV": 5.07, "bare_electron_affinity_eV": 3.52}, "film": {"formula": "LiCoO2", "space_group": "R-3m", "lattice_lengths_A": [2.803, 2.803, 13.86], "face": "(10-14)", "cells_in_the_ending": 1, "outer_planes_before_relaxing": "LiCoO₂, LiCoO₂ at 2.1 Å", "on_the_relaxed_bare_face": "each element's outermost atom lies at a depth of 0.0 Å for O, 0.0 Å for Li and 0.1 Å for Co", "note": "The lattice lengths are the unstrained crystal's, and the bare levels the strained film's.", "hse06_gap_eV": 4.25, "r2scan_rvv10_gap_without_spin_orbit_coupling_eV": 1.92, "spin_orbit_coupling_included": false, "bare_ionisation_energy_eV": 6.45, "bare_electron_affinity_eV": 2.2}, "fit": "5 cells of LiCoO₂(10-14) on 3 of AlSb(110), with [3-2-1-1] along [001], in 80.6 Å² and 246 atoms; the film is strained by +4.2% and −2.1% in the plane and −0.3% along its normal", "values": {"valence_offset_eV": -1.9, "conduction_offset_eV": 0.8, "work_of_separation_J_per_m2": 0.74, "shortest_distance_across_A": 1.8, "interface_dipole_eV": -0.51, "alignment": "straddling (type I), with the lower conduction edge in AlSb and the higher valence edge in AlSb"}, "standard_errors": {}, "definitions": {"valence_offset_eV": "The film's valence edge less the substrate's.", "conduction_offset_eV": "The film's conduction edge less the substrate's.", "work_of_separation_J_per_m2": "The energy to part the interface into two relaxed slabs, with the film still strained.", "shortest_distance_across_A": "The shortest distance between an atom of the substrate and one of the film.", "interface_dipole_eV": "How far joining raises the film's levels against the substrate's, from where a common vacuum level puts them."}, "search": ["the learned potential PET-MAD, with D3's dispersion, relaxed 32 placings, and has a work of separation of 0.74 J/m² for this one", "AlSb ends, before relaxing and in one cell of its face, in AlSb, AlSb at 2.2 Å", "LiCoO₂ ends, before relaxing and in one cell of its face, in LiCoO₂, LiCoO₂ at 2.1 Å"], "other_endings": [], "bonding": "shortest distance across 1.80 Å (O–Al, the film's atom first); contacts within 1.17 times their covalent radii and 0.7 Å of both atoms' shortest: O–Al 3.7 per nm² at 1.80–1.86 Å, O–Sb 1.2 per nm² at 2.16 Å, Co–Al 2.5 per nm² at 2.40–2.42 Å, Co–Sb 3.7 per nm² at 2.56–2.69 Å, Li–Sb 1.2 per nm² at 2.91 Å", "structure": {"cell_A": [[0.0, 6.165, 0.0], [-13.078, 0.0, 0.0], [0.0, 0.0, 53.76]], "symbols": "Al Sb Al Sb Al Sb Al Sb Al Sb Al Sb Al Sb Al Sb Al Sb Al Sb Al Sb Al Sb Al Sb Al Sb Al Sb Al Sb Al Sb Al Sb Al Sb Al Sb Al Sb Al Sb Al Sb Al Sb Al Sb Al Sb Al Sb Al Sb Al Sb Al Sb Al Sb Al Sb Al Sb O Li Co O O Li Co O O Li Co O O Li Co O O Li Co O O Li Co O O Li Co O O Li Co O O Li Co O O Li Co O O Li Co O O Li Co O O Li Co O O Li Co O O Li Co O O Li Co O O Li Co O O Li Co O O Li Co O O Li Co O O Li Co O O Li Co O O Li Co O O Li Co O O Li Co O O Li Co O O Li Co O O Li Co O O Li Co O O Li Co O O Li Co O O Li Co O O Li Co O O Li Co O O Li Co O O Li Co O O Li Co O O Li Co O O Li Co O O Li Co O O Li Co O O Li Co O O Li Co O O Li Co O O Li Co O", "substrate_atoms": 66, "positions_from_the_learned_potential_A": [[-8.73, 0.49, 7.65], [-6.54, 1.73, 6.84], [-6.54, 3.06, 9.16], [-8.72, 4.61, 9.3], [-8.72, 0.02, 11.46], [-6.54, 1.57, 11.42], [-6.54, 3.08, 13.62], [-8.72, 4.62, 13.62], [-8.72, 0.0, 15.8], [-6.54, 1.54, 15.8], [-6.54, 3.08, 17.98], [-8.72, 4.62, 17.98], [-8.72, 0.0, 20.16], [-6.54, 1.54, 20.16], [-6.54, 3.08, 22.34], [-8.72, 4.62, 22.34], [-8.67, 0.05, 24.46], [-6.46, 1.52, 24.47], [-6.54, 3.14, 26.56], [-8.73, 4.62, 26.56], [-9.13, 5.95, 28.85], [-6.91, 1.5, 28.53], [-4.37, 0.49, 7.65], [-2.18, 1.73, 6.84], [-2.18, 3.06, 9.16], [-4.36, 4.61, 9.3], [-4.36, 0.02, 11.46], [-2.18, 1.57, 11.42], [-2.18, 3.08, 13.62], [-4.36, 4.62, 13.62], [-4.36, 0.0, 15.8], [-2.18, 1.54, 15.8], [-2.18, 3.08, 17.98], [-4.36, 4.62, 17.98], [-4.36, 0.0, 20.16], [-2.18, 1.54, 20.16], [-2.18, 3.08, 22.34], [-4.36, 4.62, 22.34], [-4.32, 6.07, 24.64], [-2.21, 1.58, 24.61], [-2.12, 3.04, 26.87], [-4.33, 4.58, 26.99], [-4.84, 0.16, 29.11], [-2.08, 1.02, 28.78], [-0.01, 0.49, 7.65], [-10.9, 1.73, 6.84], [-10.9, 3.06, 9.16], [-13.08, 4.61, 9.3], [-0.0, 0.02, 11.46], [-10.9, 1.57, 11.42], [-10.9, 3.08, 13.62], [-13.08, 4.62, 13.62], [0.0, 0.0, 15.8], [-10.9, 1.54, 15.8], [-10.9, 3.08, 17.98], [0.0, 4.62, 17.98], [-13.08, 0.0, 20.16], [-10.9, 1.54, 20.16], [-10.9, 3.08, 22.34], [-13.08, 4.62, 22.34], [-0.09, 6.12, 24.55], [-10.94, 1.4, 24.32], [-10.86, 3.1, 26.27], [-13.02, 4.57, 26.73], [-12.51, 6.12, 28.93], [-10.8, 1.83, 28.48], [-7.79, 1.7, 46.92], [-7.23, 5.95, 46.92], [-5.95, 2.18, 46.82], [-6.69, 3.96, 46.81], [-5.86, 2.29, 45.0], [-7.96, 1.54, 44.93], [-6.62, 4.04, 44.9], [-10.0, 0.86, 44.81], [-6.57, 4.11, 42.98], [-6.01, 2.17, 42.9], [-7.32, 5.87, 42.9], [-8.06, 1.47, 42.83], [-7.23, 5.95, 41.0], [-6.67, 4.01, 40.92], [-7.98, 1.54, 40.92], [-8.73, 3.3, 40.85], [-7.89, 1.62, 39.01], [-7.33, 5.84, 38.94], [-6.02, 2.14, 38.94], [-6.77, 3.91, 38.87], [-5.94, 2.22, 37.03], [-7.99, 1.51, 36.96], [-6.69, 3.98, 36.96], [-7.43, 5.74, 36.89], [-6.62, 4.05, 35.05], [-6.08, 2.1, 34.98], [-7.37, 5.81, 34.98], [-8.12, 1.41, 34.94], [-7.33, 5.89, 33.07], [-6.78, 3.88, 33.0], [-8.06, 1.5, 33.02], [-8.81, 3.28, 32.9], [-8.06, 1.56, 31.17], [-7.41, 5.65, 31.14], [-6.21, 2.04, 30.92], [-6.9, 3.8, 30.95], [-10.4, 2.93, 46.92], [-9.85, 1.02, 46.92], [-8.56, 3.41, 46.82], [-9.31, 5.2, 46.81], [-8.48, 3.53, 45.0], [-10.58, 2.77, 44.93], [-9.24, 5.28, 44.9], [-12.61, 2.09, 44.81], [-9.18, 5.34, 42.98], [-8.62, 3.41, 42.9], [-9.93, 0.94, 42.9], [-10.68, 2.7, 42.83], [-9.84, 1.01, 41.0], [-9.28, 5.24, 40.92], [-10.59, 2.78, 40.92], [-11.34, 4.54, 40.85], [-10.51, 2.85, 39.01], [-9.95, 0.91, 38.94], [-8.64, 3.38, 38.94], [-9.39, 5.14, 38.87], [-8.55, 3.45, 37.03], [-10.61, 2.75, 36.96], [-9.3, 5.21, 36.96], [-10.05, 0.81, 36.89], [-9.23, 5.29, 35.06], [-8.69, 3.33, 35.03], [-9.99, 0.89, 34.99], [-10.74, 2.66, 34.94], [-9.93, 0.98, 33.08], [-9.42, 5.18, 33.1], [-10.66, 2.76, 33.01], [-11.4, 4.53, 32.86], [-10.6, 2.84, 31.15], [-10.12, 0.92, 31.16], [-8.72, 3.33, 31.0], [-9.41, 5.16, 30.46], [-13.02, 4.16, 46.92], [-12.46, 2.25, 46.92], [-11.18, 4.64, 46.82], [-11.92, 0.26, 46.81], [-11.09, 4.76, 45.0], [-0.12, 4.0, 44.93], [-11.86, 0.34, 44.9], [-2.15, 3.33, 44.81], [-11.8, 0.41, 42.98], [-11.24, 4.64, 42.9], [-12.55, 2.17, 42.9], [-0.22, 3.94, 42.83], [-12.46, 2.25, 41.0], [-11.9, 0.31, 40.92], [-0.13, 4.01, 40.92], [-0.88, 5.77, 40.85], [-0.04, 4.08, 39.01], [-12.56, 2.14, 38.94], [-11.25, 4.61, 38.94], [-12.0, 0.21, 38.87], [-11.17, 4.68, 37.03], [-0.15, 3.98, 36.96], [-11.92, 0.28, 36.96], [-12.67, 2.04, 36.89], [-11.85, 0.36, 35.05], [-11.34, 4.58, 35.02], [-12.6, 2.12, 34.98], [-0.27, 3.89, 34.9], [-12.52, 2.21, 33.06], [-12.06, 0.25, 33.03], [-0.2, 3.98, 32.98], [-0.96, 5.73, 32.91], [-0.13, 4.05, 31.08], [-12.71, 2.14, 31.03], [-11.37, 4.54, 30.92], [-12.17, 0.13, 30.73], [-2.55, 5.4, 46.92], [-2.0, 3.49, 46.92], [-0.72, 5.87, 46.82], [-1.46, 1.5, 46.81], [-0.63, 5.99, 45.0], [-2.73, 5.24, 44.93], [-1.39, 1.58, 44.9], [-4.76, 4.56, 44.81], [-1.33, 1.65, 42.98], [-0.78, 5.87, 42.9], [-2.08, 3.41, 42.9], [-2.83, 5.17, 42.83], [-2.0, 3.48, 41.0], [-1.44, 1.54, 40.92], [-2.75, 5.24, 40.92], [-3.49, 0.84, 40.85], [-2.66, 5.31, 39.01], [-2.1, 3.38, 38.94], [-0.79, 5.84, 38.94], [-1.54, 1.44, 38.87], [-0.7, 5.92, 37.03], [-2.76, 5.21, 36.96], [-1.45, 1.51, 36.96], [-2.2, 3.27, 36.89], [-1.38, 1.59, 35.05], [-0.86, 5.81, 35.0], [-2.13, 3.35, 34.97], [-2.89, 5.11, 34.91], [-2.04, 3.43, 33.07], [-1.56, 1.48, 33.02], [-2.83, 5.18, 32.99], [-3.61, 0.76, 32.92], [-2.76, 5.24, 31.1], [-2.43, 3.32, 31.06], [-0.95, 5.77, 30.95], [-1.67, 1.47, 30.85], [-5.17, 0.46, 46.92], [-4.62, 4.72, 46.92], [-3.33, 0.94, 46.82], [-4.08, 2.73, 46.81], [-3.25, 1.06, 45.0], [-5.35, 0.3, 44.93], [-4.01, 2.81, 44.9], [-7.38, 5.79, 44.81], [-3.95, 2.88, 42.98], [-3.39, 0.94, 42.9], [-4.7, 4.64, 42.9], [-5.45, 0.24, 42.83], [-4.61, 4.71, 41.0], [-4.05, 2.78, 40.92], [-5.36, 0.31, 40.92], [-6.11, 2.07, 40.85], [-5.27, 0.38, 39.01], [-4.72, 4.61, 38.94], [-3.41, 0.91, 38.94], [-4.16, 2.67, 38.87], [-3.32, 0.98, 37.03], [-5.38, 0.28, 36.96], [-4.07, 2.74, 36.96], [-4.82, 4.51, 36.89], [-4.0, 2.82, 35.05], [-3.46, 0.87, 34.97], [-4.75, 4.57, 34.98], [-5.51, 0.17, 34.86], [-4.68, 4.62, 33.07], [-4.24, 2.65, 32.97], [-5.45, 0.21, 32.98], [-6.19, 1.97, 32.93], [-5.35, 0.17, 30.93], [-4.97, 4.29, 31.14], [-3.5, 0.85, 30.96], [-4.33, 2.56, 30.9]], "relaxed_positions_A": [[-8.73, 0.49, 7.65], [-6.54, 1.73, 6.84], [-6.54, 3.06, 9.16], [-8.72, 4.61, 9.3], [-8.72, 0.02, 11.46], [-6.54, 1.57, 11.42], [-6.54, 3.08, 13.62], [-8.72, 4.62, 13.62], [-8.72, 0.0, 15.8], [-6.54, 1.54, 15.8], [-6.54, 3.08, 17.98], [-8.72, 4.62, 17.98], [-8.72, 0.0, 20.16], [-6.54, 1.54, 20.16], [-6.54, 3.08, 22.34], [-8.72, 4.62, 22.34], [-8.69, 0.05, 24.48], [-6.47, 1.52, 24.48], [-6.57, 3.15, 26.58], [-8.76, 4.64, 26.59], [-9.18, 5.92, 28.9], [-6.97, 1.49, 28.55], [-4.37, 0.49, 7.65], [-2.18, 1.73, 6.84], [-2.18, 3.06, 9.16], [-4.36, 4.61, 9.3], [-4.36, 0.02, 11.46], [-2.18, 1.57, 11.42], [-2.18, 3.08, 13.62], [-4.36, 4.62, 13.62], [-4.36, 0.0, 15.8], [-2.18, 1.54, 15.8], [-2.18, 3.08, 17.98], [-4.36, 4.62, 17.98], [-4.36, 0.0, 20.16], [-2.18, 1.54, 20.16], [-2.18, 3.08, 22.34], [-4.36, 4.62, 22.34], [-4.33, 6.07, 24.65], [-2.21, 1.56, 24.6], [-2.1, 3.02, 26.88], [-4.32, 4.59, 27.02], [-4.86, 0.19, 29.11], [-1.99, 0.87, 28.82], [-0.01, 0.49, 7.65], [-10.9, 1.73, 6.84], [-10.9, 3.06, 9.16], [-13.08, 4.61, 9.3], [-0.0, 0.02, 11.46], [-10.9, 1.57, 11.42], [-10.9, 3.08, 13.62], [-13.08, 4.62, 13.62], [0.0, 0.0, 15.8], [-10.9, 1.54, 15.8], [-10.9, 3.08, 17.98], [0.0, 4.62, 17.98], [-13.08, 0.0, 20.16], [-10.9, 1.54, 20.16], [-10.9, 3.08, 22.34], [-13.08, 4.62, 22.34], [-0.1, 6.11, 24.55], [-10.96, 1.41, 24.33], [-10.89, 3.1, 26.29], [-13.04, 4.62, 26.76], [-12.28, 5.95, 29.09], [-10.8, 1.89, 28.55], [-7.79, 1.72, 46.95], [-7.24, 5.97, 46.95], [-5.96, 2.2, 46.84], [-6.7, 3.98, 46.83], [-5.87, 2.31, 45.03], [-7.97, 1.56, 44.95], [-6.63, 4.06, 44.92], [-10.0, 0.88, 44.83], [-6.57, 4.13, 43.0], [-6.01, 2.2, 42.93], [-7.32, 5.89, 42.93], [-8.07, 1.49, 42.86], [-7.23, 5.97, 41.02], [-6.68, 4.03, 40.95], [-7.98, 1.56, 40.95], [-8.73, 3.33, 40.88], [-7.9, 1.64, 39.04], [-7.34, 5.86, 38.97], [-6.03, 2.16, 38.97], [-6.78, 3.93, 38.89], [-5.94, 2.24, 37.06], [-8.0, 1.53, 36.98], [-6.69, 4.0, 36.98], [-7.44, 5.76, 36.91], [-6.63, 4.08, 35.08], [-6.08, 2.14, 35.0], [-7.38, 5.84, 35.01], [-8.12, 1.44, 34.96], [-7.33, 5.92, 33.1], [-6.81, 3.92, 33.03], [-8.06, 1.53, 33.05], [-8.81, 3.32, 32.92], [-8.07, 1.57, 31.2], [-7.43, 5.67, 31.17], [-6.23, 2.07, 30.93], [-6.92, 3.81, 31.0], [-10.41, 2.95, 46.95], [-9.85, 1.04, 46.95], [-8.57, 3.43, 46.84], [-9.31, 5.22, 46.83], [-8.49, 3.55, 45.03], [-10.59, 2.79, 44.95], [-9.25, 5.3, 44.92], [-12.62, 2.11, 44.83], [-9.19, 5.37, 43.0], [-8.63, 3.43, 42.93], [-9.94, 0.96, 42.93], [-10.69, 2.72, 42.86], [-9.85, 1.03, 41.02], [-9.29, 5.26, 40.95], [-10.6, 2.8, 40.95], [-11.35, 4.56, 40.88], [-10.51, 2.87, 39.04], [-9.95, 0.93, 38.97], [-8.65, 3.4, 38.97], [-9.4, 5.16, 38.89], [-8.56, 3.47, 37.06], [-10.62, 2.77, 36.98], [-9.31, 5.23, 36.98], [-10.06, 0.83, 36.91], [-9.23, 5.31, 35.09], [-8.71, 3.36, 35.05], [-9.99, 0.92, 35.02], [-10.74, 2.67, 34.97], [-9.92, 1.01, 33.12], [-9.47, 5.2, 33.14], [-10.67, 2.8, 33.03], [-11.4, 4.55, 33.0], [-10.62, 2.86, 31.18], [-10.11, 0.94, 31.21], [-8.75, 3.33, 31.01], [-9.41, 5.18, 30.52], [-13.02, 4.18, 46.95], [-12.47, 2.27, 46.95], [-11.19, 4.66, 46.84], [-11.93, 0.28, 46.83], [-11.1, 4.78, 45.03], [-0.12, 4.02, 44.95], [-11.86, 0.36, 44.92], [-2.16, 3.35, 44.83], [-11.8, 0.43, 43.0], [-11.25, 4.66, 42.93], [-12.55, 2.19, 42.93], [-0.22, 3.96, 42.86], [-12.47, 2.27, 41.02], [-11.91, 0.33, 40.95], [-0.14, 4.03, 40.95], [-0.89, 5.79, 40.88], [-0.05, 4.1, 39.04], [-12.57, 2.17, 38.97], [-11.26, 4.63, 38.97], [-12.01, 0.23, 38.89], [-11.17, 4.7, 37.06], [-0.15, 4.0, 36.98], [-11.92, 0.3, 36.98], [-12.67, 2.06, 36.91], [-11.86, 0.39, 35.08], [-11.35, 4.6, 35.02], [-12.6, 2.15, 35.01], [-0.28, 3.91, 34.94], [-12.53, 2.25, 33.1], [-12.03, 0.26, 33.04], [-0.19, 4.02, 33.01], [-0.97, 5.76, 32.94], [-0.15, 4.09, 31.12], [-12.66, 2.2, 31.06], [-11.38, 4.59, 30.87], [-12.16, 0.21, 30.88], [-2.56, 5.42, 46.95], [-2.01, 3.51, 46.95], [-0.72, 5.9, 46.84], [-1.47, 1.52, 46.83], [-0.64, 6.01, 45.03], [-2.74, 5.26, 44.95], [-1.4, 1.6, 44.92], [-4.77, 4.58, 44.83], [-1.34, 1.67, 43.0], [-0.78, 5.9, 42.93], [-2.09, 3.43, 42.93], [-2.84, 5.19, 42.86], [-2.0, 3.5, 41.02], [-1.44, 1.56, 40.95], [-2.75, 5.26, 40.95], [-3.5, 0.86, 40.88], [-2.67, 5.34, 39.04], [-2.11, 3.4, 38.97], [-0.8, 5.86, 38.97], [-1.55, 1.46, 38.89], [-0.71, 5.94, 37.06], [-2.77, 5.23, 36.98], [-1.46, 1.53, 36.98], [-2.21, 3.29, 36.91], [-1.39, 1.61, 35.08], [-0.85, 5.84, 35.01], [-2.14, 3.38, 35.0], [-2.9, 5.13, 34.93], [-2.06, 3.46, 33.09], [-1.53, 1.53, 33.04], [-2.83, 5.21, 33.02], [-3.61, 0.79, 32.93], [-2.76, 5.27, 31.13], [-2.41, 3.35, 31.07], [-0.95, 5.82, 30.98], [-1.69, 1.48, 30.88], [-5.18, 0.48, 46.95], [-4.62, 4.74, 46.95], [-3.34, 0.96, 46.84], [-4.08, 2.75, 46.83], [-3.26, 1.08, 45.03], [-5.35, 0.33, 44.95], [-4.02, 2.83, 44.92], [-7.39, 5.81, 44.83], [-3.96, 2.9, 43.0], [-3.4, 0.96, 42.93], [-4.71, 4.66, 42.93], [-5.46, 0.26, 42.86], [-4.62, 4.73, 41.02], [-4.06, 2.8, 40.95], [-5.37, 0.33, 40.95], [-6.12, 2.09, 40.88], [-5.28, 0.4, 39.04], [-4.72, 4.63, 38.97], [-3.42, 0.93, 38.97], [-4.16, 2.69, 38.89], [-3.33, 1.0, 37.06], [-5.38, 0.3, 36.98], [-4.08, 2.77, 36.98], [-4.83, 4.53, 36.91], [-4.01, 2.84, 35.08], [-3.45, 0.91, 35.0], [-4.76, 4.6, 35.0], [-5.51, 0.19, 34.88], [-4.69, 4.66, 33.1], [-4.22, 2.69, 32.99], [-5.45, 0.25, 33.01], [-6.18, 2.0, 32.96], [-5.35, 0.17, 30.91], [-4.99, 4.3, 31.18], [-3.51, 0.87, 30.98], [-4.33, 2.57, 30.92]], "largest_force_eV_per_A": 0.078}, "notes_on_the_results": {"warnings": ["The joined cell has next to no gap in r²SCAN, so the offsets depend on how the states there are filled."]}, "run_times": ["structure search with the learned potential PET-MAD and D3 (246 atoms): 548 s on 16 vCPUs (AMD EPYC).", "r²SCAN+rVV10 potentials and edges of a bulk crystal in our DFT code, 2 runs (2 to 4 atoms): 6 to 8 s each on 16 vCPUs (AMD EPYC).", "HSE06 band edges of a bulk crystal in our DFT code, 2 runs (2 to 4 atoms): 6 to 15 s each on 16 vCPUs (AMD EPYC).", "r²SCAN+rVV10 relaxation of a slab in our DFT code, 3 runs (66 to 246 atoms): 36 to 1,794 s each on 16 vCPUs (AMD EPYC, Intel Xeon).", "r²SCAN+rVV10 single point of a slab in our DFT code, 3 runs (66 to 246 atoms): 27 to 394 s each on 16 vCPUs (AMD EPYC, Intel Xeon)."]}